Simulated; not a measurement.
{"property": "local vibrational modes of a defect", "host": "Hf₀.₅Zr₀.₅O₂ in hafnia's polar orthorhombic form, with Hf and Zr in alternate (001) planes", "formula": "HfZrO4", "defect": "Si on a site of Hf paired with Ta on a site of Hf", "symbol": "Si_Hf–Ta_Hf", "charge": "+1", "space_group_of_the_host": "Pc", "series": ["Local modes of Si on a site of Hf paired with another defect, in Hf₀.₅Zr₀.₅O₂ in hafnia's polar orthorhombic form, with Hf and Zr in alternate (001) planes", "Local modes of Si_Hf–Ta_Hf in Hf₀.₅Zr₀.₅O₂ in hafnia's polar orthorhombic form, with Hf and Zr in alternate (001) planes, by charge", "Local modes of Si_Hf–Ta_Hf(+1) across hosts"], "method": "Every value is calculated by DFT, and not measured, in the plane-wave PAW program VASP 6.6.1, and is in the meta-GGA r²SCAN unless it's under another method's name. The cell has 96 sites, on the lattice of r²SCAN in our DFT code, with one mean-value k-point, a cutoff of 500 eV and the PAW files Hf_sv_GW, O_GW_new, Si, Ta_sv_GW and Zr_sv_GW. Its charge has a uniform background, and its forces no correction for that. Each run began with a rough one in PBEsol, from neutral atoms, whose mismatch in charge can set off a BRMIX warning there. The form and spin that it starts from were the lowest at this charge in HSE06, in a search of many sites, shapes and spins in our DFT code, on an earlier build, in which this charge is stable for some Fermi levels. That leaves out states whose carrier spreads into the host's bands. Such a search misses a lower form in about 4% of cases. r²SCAN relaxed that start, and moved the light atom (Si#1) by ±0.02 Å along three axes. The other force constants began as the perfect supercell's in r²SCAN, with guessed springs for new bonds. Those that a local mode needs were then calculated, by further moves along it, until at least 95% of it lay along calculated moves. That analysis is by our own code. To compare methods, the screened hybrid HSE06 and the GGAs PBEsol and RPBE were each set to relax the defect in that cell, and to move it there along the highest of those modes, up to three (only the highest of a degenerate set), allowing for a small change in their shape. All keep that one lattice. Each method's own would change its values. There is no dispersion term, spin–orbit coupling, temperature or zero-point expansion of the lattice.", "lab_check": "For modes of heavier atoms, r²SCAN passed a check against 45 measured lines in semiconductors, with none in an oxide. It found no mode for one. Its harmonic values of the rest were 2.0% off on average and 9% at worst, and its changes between defects in one host were 8% off, with the right sign in 269 of the 270 that were over 3%. HSE06 was about 2% off, and PBEsol and RPBE 3 to 4% too low. Over both H and heavier atoms, 45 isotope shifts were 4.6% off. Most of the measured lines were read in abstracts, reviews and tables, and no mode in a gap of the host's bands was among them.", "known_error": "In 95 defects in oxides, nitrides and other crystals with wide gaps, a cell of about twice this size changed local modes by 0.5% on average and 2.6% at most, but for one that relaxed otherwise. A 2×2×2 k-mesh changed those of about 120 defects by 0.2% on average and 3% at most. Harder PAW files at 950 eV changed 115 defects' modes by 0.5% on average and 7% at most. Moving every atom changed three defects' by at most 0.2%. A mode near a band's edge can count as local in one cell and not in another, and one can be missed if it's weakly localised, above all in a gap, or if it lies mostly on a displaced neighbour. Under 1,000 cm⁻¹ HSE06's values, which come from its forces, are now and then rough. ", "definitions": "A local mode here lies outside the perfect crystal's phonon bands (over 1% above their top, or in a gap and 2.5% clear of them), and has at least 30% of its kinetic energy on the light atoms and their neighbours. The defect's other atoms may have modes of their own, which are given apart, and only where they were calculated and lie over 2% above the bands. The point group is that of the atoms within about 3 Å of the defect, to 0.05 Å. Modes that it makes degenerate are given as one, at their mean, since the cell's shape and its k-points can split them, and can lower the point group too. Wavenumbers are harmonic unless they're called anharmonic, and are for each element's commonest isotope. Whether a mode shows in infrared absorption or Raman scattering isn't calculated. A light atom's force constants and own wavenumbers are with every other atom held, along its three principal axes, and aren't lines of a spectrum. Its quartiles are those of the wavenumbers among which its kinetic energy along that axis is shared once all atoms move. Inside the host's bands these are rough, since they rest mostly on the perfect crystal's force constants, and are no sharp lines. A small v is a vacancy.", "structure_in_r²SCAN": {"shape": "One Ta lies on a 7-fold site of Hf, with 7 O at 1.91 to 2.42 Å. One Si lies 0.65 Å from a 7-fold site of Hf, with 4 O at 1.64 to 1.69 Å. Those two atoms are 4.15 Å apart.", "point_group": "C1", "atoms_Å": {"Si#1": "0.000 0.000 0.000", "O#2": "-1.181 0.987 -0.578", "O#3": "1.395 0.683 -0.612", "O#4": "0.169 0.399 1.621", "O#5": "0.276 -1.392 -0.916", "Ta#6": "-3.000 -2.865 0.220"}, "largest_force_left_eV/Å": 0.008}, "electrons_in_r²SCAN": {"net_spin_μB": 0, "least_gap_within_one_spin_at_the_k_point_eV": 4.48, "energies_of_other_net_spins_above_it_unrelaxed_eV": {"2 μB": 4.54}}, "top_of_the_host's_phonon_bands_in_r²SCAN": "784 cm⁻¹, from the force constants of a perfect cell of 144 sites. Those lack the long-range field of the longest longitudinal optical waves, which may lie higher, or in a gap. Without that field a gap among the optical bands can also close, and a mode in it then isn't listed.", "local_modes": [{"r²SCAN_wavenumber_cm⁻¹": 885, "degeneracy": 1, "lies": "13% above the host's phonon bands", "motion": "It mainly stretches O#2–Si#1.", "shares_of_its_kinetic_energy": {"O#2": 0.51, "Si#1": 0.34, "O#3": 0.04, "O#5": 0.03}, "moves_for_a_longest_of_1": {"Si#1": "0.50 -0.35 0.04", "O#2": "-0.75 0.57 -0.32", "O#3": "-0.22 -0.17 0.03", "O#4": "-0.02 0.04 0.07", "O#5": "0.00 0.23 0.11"}, "changes_of_bonds_with_those_moves": {"Si#1–O#2": 1.59, "Si#1–O#3": -0.52, "Si#1–O#5": -0.6}, "isotopes_in_r²SCAN": [{"change": "³⁰Si in place of ²⁸Si at Si#1", "wavenumber_cm⁻¹": 875, "shift_cm⁻¹": -10.0}, {"change": "¹⁸O in place of ¹⁶O at O#2", "wavenumber_cm⁻¹": 854, "shift_cm⁻¹": -30.7}], "by_method_cm⁻¹": {"r²SCAN": 885, "HSE06": 902, "PBEsol": 844, "RPBE": 828}, "methods'_range_as_%_of_their_mean": 8.6}, {"r²SCAN_wavenumber_cm⁻¹": 879, "degeneracy": 1, "lies": "12% above the host's phonon bands", "motion": "It's mostly a motion of other atoms, with under a tenth of its kinetic energy on Si#1.", "shares_of_its_kinetic_energy": {"O#3": 0.62, "O#5": 0.13, "O#2": 0.11, "Si#1": 0.09}, "moves_for_a_longest_of_1": {"Si#1": "-0.15 -0.12 0.22", "O#2": "-0.31 0.24 -0.13", "O#3": "0.78 0.62 -0.10", "O#4": "0.00 0.03 0.05", "O#5": "-0.08 -0.40 -0.21"}, "changes_of_bonds_with_those_moves": {"Si#1–O#2": 0.46, "Si#1–O#3": 1.19, "Si#1–O#4": -0.11, "Si#1–O#5": 0.48}, "isotopes_in_r²SCAN": [{"change": "³⁰Si in place of ²⁸Si at Si#1", "wavenumber_cm⁻¹": 877, "shift_cm⁻¹": -2.2}, {"change": "¹⁸O in place of ¹⁶O at O#3", "wavenumber_cm⁻¹": 850, "shift_cm⁻¹": -29.4}], "by_method_cm⁻¹": {"r²SCAN": 879, "HSE06": 890, "PBEsol": 845, "RPBE": 837}, "methods'_range_as_%_of_their_mean": 6.2}, {"r²SCAN_wavenumber_cm⁻¹": 819, "degeneracy": 1, "lies": "5% above the host's phonon bands, but so near them that the longest longitudinal optical waves, which the cell lacks, may reach it", "shares_of_its_kinetic_energy": {"Si#1": 0.37, "O#4": 0.26, "O#5": 0.13, "O#3": 0.05}, "moves_for_a_longest_of_1": {"Si#1": "-0.24 -0.43 -0.75", "O#2": "0.15 -0.08 0.11", "O#3": "0.34 0.26 -0.02", "O#4": "0.08 0.27 0.96", "O#5": "0.02 0.57 0.40"}, "changes_of_bonds_with_those_moves": {"Si#1–O#2": -0.37, "Si#1–O#3": 0.5, "Si#1–O#4": 1.85, "Si#1–O#5": -1.41}, "isotopes_in_r²SCAN": [{"change": "³⁰Si in place of ²⁸Si at Si#1", "wavenumber_cm⁻¹": 809, "shift_cm⁻¹": -9.9}, {"change": "¹⁸O in place of ¹⁶O at O#4", "wavenumber_cm⁻¹": 810, "shift_cm⁻¹": -9.5}], "by_method_cm⁻¹": {"r²SCAN": 819, "HSE06": 845, "PBEsol": 786, "RPBE": 770}, "methods'_range_as_%_of_their_mean": 9.4}], "light_atoms_in_r²SCAN": [{"atom": "Si#1", "neighbours_Å": {"O#2": 1.644, "O#3": 1.67, "O#4": 1.678, "O#5": 1.689}, "principal_axes": [{"axis": "0.60 -0.64 -0.48", "force_constant_eV/Å²": 41.0, "own_wavenumber_cm⁻¹": 631, "quartiles_cm⁻¹": [340, 590, 820]}, {"axis": "0.60 -0.03 0.80", "force_constant_eV/Å²": 37.6, "own_wavenumber_cm⁻¹": 604, "quartiles_cm⁻¹": [360, 510, 820]}, {"axis": "0.52 0.77 -0.37", "force_constant_eV/Å²": 27.2, "own_wavenumber_cm⁻¹": 514, "quartiles_cm⁻¹": [240, 400, 690]}]}], "bonds_by_method_Å": {"mean from Si#1 to O#2, O#3, O#4 and O#5": {"r²SCAN": 1.67, "HSE06": 1.662, "PBEsol": 1.688, "RPBE": 1.701}}, "host_crystal": {"primitive_cell_Å": ["0.0000 5.0511 0.0000", "-0.0077 0.0000 5.0781", "5.2654 0.0000 -0.0080"], "supercell_matrices": {"96 sites": [[0, 0, 2], [1, 2, 0], [-2, 0, 1]]}}, "run_times": ["r²SCAN relaxation, force constants and local modes, in VASP, in the small cell (96 atoms): 4,753 s on 16 vCPUs (AMD EPYC).", "HSE06 relaxation and displacements, in VASP, in the small cell (96 atoms): 12,020 s on 32 vCPUs (AMD EPYC).", "PBEsol relaxation and displacements, in VASP, in the small cell (96 atoms): 1,833 s on 16 vCPUs (AMD EPYC).", "RPBE relaxation and displacements, in VASP, in the small cell (96 atoms): 4,067 s on 16 vCPUs (AMD EPYC).", "r²SCAN single point at another spin, in VASP, in the small cell (96 atoms): 446 s on 16 vCPUs (AMD EPYC)."]}